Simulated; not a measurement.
{"formula": "Ti3Rh3Ge2Si", "space_group": "P-62m", "property": "Bader charges", "method": {"name": "r²SCAN, with Bader's analysis of the density", "program": "our DFT code", "known_error": "In our tests on over 100 crystals, our DFT code's and VASP's mean charges of an element differed by 0.01 e in the median, and by about 0.3 e at most, in perchlorates, where our DFT code's match a calculation with all the electrons."}, "notes": ["A Bader charge is not an oxidation state: in a salt it's usually smaller, and in an alloy it also counts how the atoms share the space.", "Our own script averages the atoms' charges, and gives any maximum of the density on a bond between two like atoms of a non-metal or metalloid to those atoms.", "Electrons between the atoms, as in an electride, count as an atom's unless the density has a maximum there."], "structure": {"cell": {"a": 6.415, "c": 3.723}, "sites": [["Ti", "3f", 0.4202, 0, 0], ["Rh", "3g", 0.7541, 0, 0.5], ["Ge", "2d", "1/3", "2/3", 0.5], ["Si", "1a", 0, 0, 0]], "relaxed_in": "r²SCAN", "starting_structure": "a guess, made by putting other elements into another crystal's structure, and relaxing or resizing it with learned potentials"}, "values": {"mean_charges_e": {"Ti": 1.46, "Rh": -1.0, "Ge": -0.81, "Si": 0.26}, "mean_basin_volumes_Å3": {"Ti": 10.3, "Rh": 18.2, "Ge": 17.5, "Si": 12.2}}, "ground_state": {"method": "r²SCAN", "program": "our DFT code", "energy_above_hull_meV_per_atom": 5, "magnetic_order": "none"}, "run_times": {"this_property": ["Our DFT code, r²SCAN single point with Bader charges (9 atoms, 832 k-points): 45 s on 4 vCPUs (AMD EPYC)."]}}